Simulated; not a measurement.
{"property": "binding of a point defect to a dislocation", "host": "W", "host_structure": "bcc", "dislocation": "⟨100⟩ edge dislocation", "burgers_vector": "⟨100⟩, 3.15 Å long", "line": "⟨011⟩", "glide_plane": "{011}", "defect": "interstitial N", "series": ["Interstitials at the ⟨100⟩ edge dislocation in W, by defect", "Interstitial N at the dislocations of W, by dislocation", "Interstitial N at the ⟨100⟩ edge dislocation in bcc elements, by host"], "definition": "The defect's energy in the perfect crystal less that at its best place found at the core, each over the same cell without it, so that a positive value means attraction. The defect is defined by the atoms added and removed, and may take any shape.", "cell": "A periodic cell of 588 atoms, 8.9 Å long along the line, has two straight dislocations of opposite sign. Each lies 20 Å from the nearest other, and the cell was strained to cancel its mean normal stresses across the line, which leaves shear stresses of up to 0.7 GPa. One dislocation takes the defect.", "method": "Plane-wave PAW DFT in our DFT code, at 0 K, with no vibrations or spin–orbit coupling. Every run has a cutoff of 330 eV (the middle of its fade, and below the program's default for many elements), with our DFT code's larger frozen core for W, and Gaussian smearing of 0.25 eV. PBEsol relaxed the structures, at its own lattice. The values in r²SCAN and RPBE are single points on those, scaled to each one's own volume. Each supercell's energy follows our DFT code's search for lower electronic states, magnetic ones included. The reference is a perfect supercell of 252 atoms with the same length along the line. Forces are under 0.02 eV/Å, with the atoms over 11 Å across the line from the defect held, on a 1×1×2 k-mesh that is shifted by a quarter step. Half-shifted meshes of 2×2×7 and 3×3×7 in the two cells, run from the same moments with no new search, change PBEsol's binding by -0.02 eV, which is added to each method's value. They also decide between places within 0.08 eV.", "search": "At the core the learned potential PET-MAD made 88 relaxations, from unlike hollows and other places and from random leaps. DFT relaxed 2 structures: the lowest of those. The perfect crystal was searched likewise, with 1 in DFT.", "known_errors": "This kind of calculation narrowly missed its check against measurements. r²SCAN gave 9 of 13 bindings within a factor of 1.5 (median error 18%), while H in Al, N in Fe, O in Ta and Ag in Al were 36 to 70% too weak. Differences between like cases had 13 of 16 signs right, but a median error of 53%, where 50% was allowed. That covers only the hosts Al, Fe, Ni, Cu, Ag, Ta and W. In a test with embedded-atom potentials, this cell bound a vacancy 3% more strongly in W and 0% more strongly in Fe than a cell over twice as wide. In 5 DFT repeats, a line at least half as long again changed the binding by 0.015 eV (3%) on average. In 11 random cases, a search twice as wide and from another seed changed none by over 0.03 eV (3%). On nine bindings in Al, Cu, Mo and W, eight of them in smaller cells, r²SCAN in VASP differed by 0.012 eV (2%) on average, and by at most 0.035 eV (9%). On 27 in Al, Nb and Ta it differed by 0.029 eV (4%) on average, and most for Fe, whose moments differed too: by 0.12 eV (14%) in Ta, and by 0.23 eV in Nb, where our DFT code found no binding. In 58 tests of r²SCAN, PBEsol and RPBE on small cells, these settings gave forces within 0.5% of those at 600 eV with the default cores.", "binding_energy_eV": {"PBEsol": 3.2, "r²SCAN": 3.4, "RPBE": 3.15}, "agreement": "All find attraction. They span 0.25 eV, or 8% of their mean size.", "by_place": {"about": "PBEsol's binding at each unlike place that it relaxed, on the relaxations' mesh, plus the finer meshes' change of the best place's binding. So the other rows can be 0.1 eV off.", "columns": ["x from the core's middle (Å)", "y", "the clean site's volume (% over the crystal's)", "nearest atoms", "binding (eV)"], "rows": [[0.0, 1.8, 14.2, "4 W at 1.98–2.01 Å", 3.2], [-0.8, 3.1, 15.0, "6 W at 2.08–2.18 Å", 2.98]]}, "structures_in_PBEsol": {"about": "Of the main states. Atoms are given in Å from the guest, with z along the line, and at the core y normal to {011}. The crystal's nearest neighbours are 2.73 Å apart. An interstitial's clean site is the six nearest atoms of the clean cell. A Löwdin charge depends on its basis, and suits only a comparison of the two places.", "clean_core": {"atoms_unlike_the_crystal's_by_common_neighbour_analysis_in_4.46_ang_of_line": {"other": 10}}, "at_the_core": {"ang_from_the_core's_middle": 1.8, "side": "away from the extra half-plane (stretched)", "clean_site's_Voronoi_volume_percent_over_the_crystal's": 14.2, "nearest_atoms": "4 W at 1.98–2.01 Å", "host_atoms_that_moved_over_0.3_bonds": 0, "Lowdin_charge_e": -0.57, "moment_added_to_the_cell_muB": 0.0, "atoms": ["N 0.00 0.00 0.00", "W -1.53 -0.58 -1.11", "W 1.50 -0.71 1.10", "W -0.94 1.33 1.18", "W 1.03 1.30 -1.15", "W -0.65 -3.06 -1.11", "W 2.87 1.51 1.12", "W -3.20 -0.53 1.14", "W 0.74 -3.17 1.11", "W 3.19 -0.66 -1.14", "W -2.93 1.62 -1.12", "W -0.72 1.27 -3.38", "W -2.06 -2.86 1.11", "W 0.96 1.31 3.33", "W -1.50 -0.53 3.38", "W 1.48 -0.72 -3.38", "W 0.84 3.52 1.10", "W -0.86 3.51 -1.11", "W 2.13 -3.00 -1.12"]}, "in_the_perfect_crystal": {"nearest_atoms": "6 W at 1.92–2.19 Å", "host_atoms_that_moved_over_0.3_bonds": 0, "Lowdin_charge_e": -0.62, "moment_added_to_the_cell_muB": 0.0, "atoms": ["N 0.00 0.00 0.00", "W 0.01 1.36 -1.36", "W -0.01 -1.36 1.36", "W 1.55 -1.09 -1.08", "W -1.55 1.09 1.08", "W -1.55 -1.10 -1.08", "W 1.55 1.10 1.08", "W 0.00 -1.11 -3.34", "W 0.00 1.11 3.34", "W 0.00 -3.37 -1.08", "W 0.00 3.37 1.08", "W -3.16 1.13 -1.14", "W 3.16 -1.13 1.14", "W -3.16 -1.13 1.14", "W 3.16 1.14 -1.14", "W -1.60 1.13 -3.40", "W 1.60 -1.13 3.40", "W 1.61 1.14 -3.40", "W -1.61 -1.14 3.40", "W -1.60 3.40 -1.15", "W 1.60 -3.40 1.15", "W -1.60 -3.40 1.15", "W 1.60 3.40 -1.15"]}}, "run_times": ["PBEsol relaxation of the host alone in the dipole's cell, with a search for lower electronic states, in our DFT code (588 atoms): 131 s on one H200.", "a search of a defect's sites and shapes, with the learned potential PET-MAD, 2 runs (252 to 588 atoms): 221 to 271 s each on 16 vCPUs (AMD EPYC, Intel Xeon).", "PBEsol relaxation of the defect in the dipole's cell, with a search for lower electronic states, in our DFT code, 2 runs (589 atoms): 123 s each on one H100.", "PBEsol single point of the host alone in the dipole's cell, on a finer mesh, in our DFT code (588 atoms): 66 s on one H200.", "PBEsol single point of the defect in the dipole's cell, on a finer mesh, in our DFT code (589 atoms): 78 s on one H100.", "r²SCAN single point of the defect in the dipole's cell, with a search for lower electronic states, in our DFT code (589 atoms): 186 s on one H100.", "r²SCAN single point of the host alone in the dipole's cell, with a search for lower electronic states, in our DFT code (588 atoms): 182 s on one H200.", "RPBE single point of the defect in the dipole's cell, with a search for lower electronic states, in our DFT code (589 atoms): 103 s on one H100.", "RPBE single point of the host alone in the dipole's cell, with a search for lower electronic states, in our DFT code (588 atoms): 100 s on one H200.", "PBEsol relaxation of the host alone in the perfect supercell, with a search for lower electronic states, in our DFT code (252 atoms): 553 s on 16 vCPUs (AMD EPYC).", "PBEsol relaxation of the defect in the perfect supercell, with a search for lower electronic states, in our DFT code (253 atoms): 27 s on one H100.", "PBEsol single point of the host alone in the perfect supercell, on a finer mesh, in our DFT code (252 atoms): 38 s on one H200.", "PBEsol single point of the defect in the perfect supercell, on a finer mesh, in our DFT code (253 atoms): 31 s on one H100.", "r²SCAN single point of the defect in the perfect supercell, with a search for lower electronic states, in our DFT code (253 atoms): 37 s on one H100.", "r²SCAN single point of the host alone in the perfect supercell, with a search for lower electronic states, in our DFT code (252 atoms): 1,137 s on 16 vCPUs (AMD EPYC).", "RPBE single point of the defect in the perfect supercell, with a search for lower electronic states, in our DFT code (253 atoms): 22 s on one H100.", "RPBE single point of the host alone in the perfect supercell, with a search for lower electronic states, in our DFT code (252 atoms): 642 s on 16 vCPUs (AMD EPYC)."]}